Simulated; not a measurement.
{"series": "Light impurities in ε-TaN, at N vacancies", "what_changes": "the guest", "about": "These values are gathered from the members' own records, and the series may have further members that aren't given here. A pair of members is compared in the methods that have both. The methods disagree on it if two put it in opposite orders, each by more than any stated margin, and it's otherwise too close to tell if one is within that margin. Signs are counted likewise. A percentage is null where the mean size is within the margin. Agreement between methods doesn't show that they're right.", "quantities": [{"quantity": "the static solution energy from the guest's element, with the removed atom going to its own pure element, in eV", "methods_and_checks": ["Calculated in VASP, in an ideal crystal, at r²SCAN's structures, which began from learned potentials' searches. The other methods are single points. We found no sound measurement for this sort of guest and host, so these values are unchecked."], "members": [{"member": "H", "note": "The guest's element is taken as H₂ gas. Its own record lists a doubt.", "r²SCAN": 3.88, "r²SCAN+rVV10": 4.0, "PBEsol": 3.64, "RPBE": 3.18}, {"member": "He", "note": "The guest's element is taken as He gas. Its own record lists a doubt.", "r²SCAN": 7.57, "r²SCAN+rVV10": 7.72, "PBEsol": 7.3, "RPBE": 6.85}, {"member": "B", "note": "The guest's element is taken as α-rhombohedral B. Its own record lists a doubt.", "r²SCAN": 2.38, "r²SCAN+rVV10": 2.54, "PBEsol": 2.45, "RPBE": 1.66}, {"member": "C", "note": "The guest's element is taken as diamond, which is not its standard state. In the lowest interstitial at least one of the host's atoms has left its own site, which may take a high barrier. The values assume that such an atom stays near, though it may go off altogether and leave the guest with a vacancy. By the quicker settings, the guest in the undisturbed crystal lies about 2.0 eV higher, and would have a higher solution energy, a stronger binding to vacancies and perhaps a lower barrier, by up to that much. Its own record lists a doubt.", "r²SCAN": 1.26, "r²SCAN+rVV10": 1.41, "PBEsol": 1.41, "RPBE": 0.68}, {"member": "O", "note": "The guest's element is taken as O₂ gas. Its own record lists a doubt.", "r²SCAN": -0.63, "r²SCAN+rVV10": -0.61, "PBEsol": -0.49, "RPBE": -0.56}, {"member": "F", "note": "The guest's element is taken as F₂ gas. Its own record lists a doubt.", "r²SCAN": 2.39, "r²SCAN+rVV10": 2.46, "PBEsol": 2.58, "RPBE": 2.25}, {"member": "P", "note": "The guest's element is taken as P₂ gas, which is not its standard state. Its own record lists a doubt.", "r²SCAN": 3.41, "r²SCAN+rVV10": 3.41, "PBEsol": 3.27, "RPBE": 2.97}, {"member": "S", "note": "The guest's element is taken as S₂ gas, which is not its standard state. Its own record lists a doubt.", "r²SCAN": 3.58, "r²SCAN+rVV10": 3.56, "PBEsol": 3.33, "RPBE": 3.19}, {"member": "Cl", "note": "The guest's element is taken as Cl₂ gas. Its own record lists a doubt.", "r²SCAN": 6.76, "r²SCAN+rVV10": 6.73, "PBEsol": 6.51, "RPBE": 6.42}, {"member": "Ar", "note": "The guest's element is taken as Ar gas. Its own record lists a doubt.", "r²SCAN": 14.89, "r²SCAN+rVV10": 14.88, "PBEsol": 14.25, "RPBE": 14.31}, {"member": "Br", "note": "The guest's element is taken as Br₂ gas, which is not its standard state. Its own record lists a doubt.", "r²SCAN": 9.22, "r²SCAN+rVV10": 9.2, "PBEsol": 8.81, "RPBE": 8.68}, {"member": "I", "note": "The guest's element is taken as I₂ gas, which is not its standard state. Its own record lists a doubt.", "r²SCAN": 13.0, "r²SCAN+rVV10": 12.95, "PBEsol": 12.28, "RPBE": 12.02}], "agreement": {"margin": 0.03, "all methods": {"on_each_member's_sign": {"agree": 12, "disagree": 0}, "on_each_pair's_order": {"agree": 64, "disagree": 1, "too_close_to_tell": 1}}, "r²SCAN+rVV10 against r²SCAN": {"on_each_member's_sign": {"agree": 12, "disagree": 0}, "on_each_pair's_order": {"agree": 65, "disagree": 0, "too_close_to_tell": 1}, "mean_difference": 0.045, "mean_absolute_difference_as_percent_of_the_mean_size": 1.2, "mean_absolute_difference_in_changes_between_members_as_percent_of_their_mean_size": 1.7}, "PBEsol against r²SCAN": {"on_each_member's_sign": {"agree": 12, "disagree": 0}, "on_each_pair's_order": {"agree": 65, "disagree": 0, "too_close_to_tell": 1}, "mean_difference": -0.198, "mean_absolute_difference_as_percent_of_the_mean_size": 5.0, "mean_absolute_difference_in_changes_between_members_as_percent_of_their_mean_size": 6.4}, "RPBE against r²SCAN": {"on_each_member's_sign": {"agree": 12, "disagree": 0}, "on_each_pair's_order": {"agree": 64, "disagree": 0, "too_close_to_tell": 2}, "mean_difference": -0.505, "mean_absolute_difference_as_percent_of_the_mean_size": 9.0, "mean_absolute_difference_in_changes_between_members_as_percent_of_their_mean_size": 5.9}}}, {"quantity": "the static binding energy of an interstitial guest to the vacancy, positive where they attract, in eV", "methods_and_checks": ["Calculated in VASP, in an ideal crystal, at r²SCAN's structures, which began from learned potentials' searches. The other methods are single points. We found no sound measurement for this sort of guest and host, so these values are unchecked."], "members": [{"member": "H", "note": "Its own record lists a doubt.", "r²SCAN": 0.73, "r²SCAN+rVV10": 0.73, "PBEsol": 0.76, "RPBE": 0.73}, {"member": "He", "note": "Its own record lists a doubt.", "r²SCAN": 1.1, "r²SCAN+rVV10": 1.11, "PBEsol": 1.09, "RPBE": 1.05}, {"member": "B", "note": "Its own record lists a doubt.", "r²SCAN": 4.73, "r²SCAN+rVV10": 4.76, "PBEsol": 4.49, "RPBE": 4.3}, {"member": "C", "note": "In the lowest interstitial at least one of the host's atoms has left its own site, which may take a high barrier. The values assume that such an atom stays near, though it may go off altogether and leave the guest with a vacancy. By the quicker settings, the guest in the undisturbed crystal lies about 2.0 eV higher, and would have a higher solution energy, a stronger binding to vacancies and perhaps a lower barrier, by up to that much. Its own record lists a doubt.", "r²SCAN": 4.44, "r²SCAN+rVV10": 4.48, "PBEsol": 4.28, "RPBE": 4.03}, {"member": "O", "note": "Its own record lists a doubt.", "r²SCAN": 1.99, "r²SCAN+rVV10": 2.0, "PBEsol": 1.92, "RPBE": 1.77}, {"member": "F", "note": "Its own record lists a doubt.", "r²SCAN": 0.18, "r²SCAN+rVV10": 0.16, "PBEsol": 0.26, "RPBE": 0.25}, {"member": "P", "note": "Its own record lists a doubt.", "r²SCAN": 4.17, "r²SCAN+rVV10": 4.19, "PBEsol": 3.91, "RPBE": 3.73}, {"member": "S", "note": "Its own record lists a doubt.", "r²SCAN": 4.0, "r²SCAN+rVV10": 4.03, "PBEsol": 3.82, "RPBE": 3.62}, {"member": "Cl", "note": "Its own record lists a doubt.", "r²SCAN": 3.6, "r²SCAN+rVV10": 3.63, "PBEsol": 3.5, "RPBE": 3.26}, {"member": "Ar", "note": "Its own record lists a doubt.", "r²SCAN": 2.14, "r²SCAN+rVV10": 2.14, "PBEsol": 2.04, "RPBE": 1.87}, {"member": "Br", "note": "Its own record lists a doubt.", "r²SCAN": 3.59, "r²SCAN+rVV10": 3.62, "PBEsol": 3.46, "RPBE": 3.24}, {"member": "I", "note": "Its own record lists a doubt.", "r²SCAN": 3.56, "r²SCAN+rVV10": 3.59, "PBEsol": 3.3, "RPBE": 3.16}], "agreement": {"margin": 0.03, "all methods": {"on_each_member's_sign": {"agree": 12, "disagree": 0}, "on_each_pair's_order": {"agree": 64, "disagree": 0, "too_close_to_tell": 2}}, "r²SCAN+rVV10 against r²SCAN": {"on_each_member's_sign": {"agree": 12, "disagree": 0}, "on_each_pair's_order": {"agree": 64, "disagree": 0, "too_close_to_tell": 2}, "mean_difference": 0.0175, "mean_absolute_difference_as_percent_of_the_mean_size": 0.7, "mean_absolute_difference_in_changes_between_members_as_percent_of_their_mean_size": 1.1}, "PBEsol against r²SCAN": {"on_each_member's_sign": {"agree": 12, "disagree": 0}, "on_each_pair's_order": {"agree": 64, "disagree": 0, "too_close_to_tell": 2}, "mean_difference": -0.117, "mean_absolute_difference_as_percent_of_the_mean_size": 4.7, "mean_absolute_difference_in_changes_between_members_as_percent_of_their_mean_size": 7.3}, "RPBE against r²SCAN": {"on_each_member's_sign": {"agree": 12, "disagree": 0}, "on_each_pair's_order": {"agree": 64, "disagree": 0, "too_close_to_tell": 2}, "mean_difference": -0.268, "mean_absolute_difference_as_percent_of_the_mean_size": 9.8, "mean_absolute_difference_in_changes_between_members_as_percent_of_their_mean_size": 11.1}}}]}